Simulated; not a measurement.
{"property": "local vibrational modes of a defect", "host": "4H-SiC", "formula": "SiC", "defect": "Mg on a site of Si paired with an interstitial C", "symbol": "Mg_Si–C_i", "charge": "-1", "space_group_of_the_host": "P6_3mc", "series": ["Local modes of an interstitial C paired with another defect, in 4H-SiC", "Local modes of Mg_Si–C_i in 4H-SiC, by charge", "Local modes of Mg_Si–C_i(-1) across hosts"], "method": "Every value is calculated by DFT, and not measured, in the plane-wave PAW program VASP 6.6.1, and is in the meta-GGA r²SCAN unless it's under another method's name. The cell has 96 sites, on the lattice of r²SCAN in our DFT code, with one mean-value k-point, a cutoff of 500 eV and the PAW files C_GW_new, Mg and Si. Its charge has a uniform background, and its forces no correction for that. Each run began with a rough one in PBEsol, from neutral atoms, whose mismatch in charge can set off a BRMIX warning there. The form and spin that it starts from were the lowest at this charge in HSE06, in a search of many sites, shapes and spins in our DFT code, on an earlier build, in which this charge is stable for some Fermi levels. That leaves out states whose carrier spreads into the host's bands. Such a search misses a lower form in about 4% of cases. r²SCAN relaxed that start, and moved the light atom (C#1) by ±0.02 Å along three axes. The other force constants began as the perfect supercell's in r²SCAN, with guessed springs for new bonds. Those that a local mode needs were then calculated, by further moves along it, until at least 95% of it lay along calculated moves. That analysis is by our own code. To compare methods, the screened hybrid HSE06 and the GGAs PBEsol and RPBE were each set to relax the defect in that cell, and to move it there along the highest of those modes, up to three (only the highest of a degenerate set), allowing for a small change in their shape. All keep that one lattice. Each method's own would change its values. There is no dispersion term, spin–orbit coupling, temperature or zero-point expansion of the lattice.", "lab_check": "For modes of heavier atoms, r²SCAN passed a check against 45 measured lines in semiconductors, with none in an oxide. It found no mode for one. Its harmonic values of the rest were 2.0% off on average and 9% at worst, and its changes between defects in one host were 8% off, with the right sign in 269 of the 270 that were over 3%. HSE06 was about 2% off, and PBEsol and RPBE 3 to 4% too low. Over both H and heavier atoms, 45 isotope shifts were 4.6% off. Most of the measured lines were read in abstracts, reviews and tables, and no mode in a gap of the host's bands was among them.", "known_error": "In 95 defects in oxides, nitrides and other crystals with wide gaps, a cell of about twice this size changed local modes by 0.5% on average and 2.6% at most, but for one that relaxed otherwise. A 2×2×2 k-mesh changed those of about 120 defects by 0.2% on average and 3% at most. Harder PAW files at 950 eV changed 115 defects' modes by 0.5% on average and 7% at most. Moving every atom changed three defects' by at most 0.2%. A mode near a band's edge can count as local in one cell and not in another, and one can be missed if it's weakly localised, above all in a gap, or if it lies mostly on a displaced neighbour. Under 1,000 cm⁻¹ HSE06's values, which come from its forces, are now and then rough. ", "definitions": "A local mode here lies outside the perfect crystal's phonon bands (over 1% above their top, or in a gap and 2.5% clear of them), and has at least 30% of its kinetic energy on the light atoms and their neighbours. The defect's other atoms may have modes of their own, which are given apart, and only where they were calculated and lie over 2% above the bands. The point group is that of the atoms within about 3 Å of the defect, to 0.05 Å. Modes that it makes degenerate are given as one, at their mean, since the cell's shape and its k-points can split them, and can lower the point group too. Wavenumbers are harmonic unless they're called anharmonic, and are for each element's commonest isotope. Whether a mode shows in infrared absorption or Raman scattering isn't calculated. A light atom's force constants and own wavenumbers are with every other atom held, along its three principal axes, and aren't lines of a spectrum. Its quartiles are those of the wavenumbers among which its kinetic energy along that axis is shared once all atoms move. Inside the host's bands these are rough, since they rest mostly on the perfect crystal's force constants, and are no sharp lines. A small v is a vacancy.", "structure_in_r²SCAN": {"shape": "One Mg lies on a 4-fold site of Si, with 5 C at 2.05 to 2.20 Å. One C lies 0.67 Å from a 4-fold site of C, with 1 C at 1.28 Å, 2 Si at 1.78 to 1.95 Å and 1 Mg at 2.20 Å. Those two atoms are 2.20 Å apart. Of the host's other atoms, these have drawn apart: Si–C from 1.88 to 2.81 Å.", "point_group": "Cs", "atoms_Å": {"C#1": "0.000 0.000 0.000", "C#2": "-1.278 0.006 -0.009", "Si#3": "1.191 -0.989 0.877", "Si#4": "-0.641 0.013 -1.843", "Mg#5": "-0.637 1.921 0.864"}, "largest_force_left_eV/Å": 0.005}, "electrons_in_r²SCAN": {"net_spin_μB": 1, "moments_in_the_atoms'_spheres_μB": {"C#1": 0.17, "C#2": 0.16}, "least_gap_within_one_spin_at_the_k_point_eV": 1.55, "energies_of_other_net_spins_above_it_unrelaxed_eV": {"3 μB": 2.32}}, "top_of_the_host's_phonon_bands_in_r²SCAN": "956 cm⁻¹, from the force constants of a perfect cell of 160 sites. Those lack the long-range field of the longest longitudinal optical waves, which may lie higher, or in a gap. Without that field a gap among the optical bands can also close, and a mode in it then isn't listed.", "local_modes": [{"r²SCAN_wavenumber_cm⁻¹": 1832, "degeneracy": 1, "lies": "92% above the host's phonon bands", "motion": "It mainly stretches C#2–C#1.", "shares_of_its_kinetic_energy": {"C#1": 0.5, "C#2": 0.49}, "moves_for_a_longest_of_1": {"C#1": "0.99 -0.08 0.08", "C#2": "-0.99 -0.07 0.06"}, "changes_of_bonds_with_those_moves": {"C#1–C#2": 1.98, "C#1–Si#3": -0.79, "C#1–Si#4": 0.43, "C#1–Mg#5": 0.34}, "direction_of_C#1's_move": "85° from the c axis", "isotopes_in_r²SCAN": [{"change": "¹³C in place of ¹²C at C#1", "wavenumber_cm⁻¹": 1797, "shift_cm⁻¹": -35.5}, {"change": "¹³C in place of ¹²C at C#2", "wavenumber_cm⁻¹": 1797, "shift_cm⁻¹": -35.0}], "by_method_cm⁻¹": {"r²SCAN": 1832, "HSE06": 1876, "PBEsol": 1767, "RPBE": 1771}, "methods'_range_as_%_of_their_mean": 6.0}], "light_atoms_in_r²SCAN": [{"atom": "C#1", "neighbours_Å": {"C#2": 1.278, "Si#3": 1.779, "Si#4": 1.951, "Mg#5": 2.2}, "principal_axes": [{"axis": "-0.99 0.13 -0.10", "force_constant_eV/Å²": 83.1, "own_wavenumber_cm⁻¹": 1372, "quartiles_cm⁻¹": [550, 940, 1830]}, {"axis": "0.16 0.61 -0.78", "force_constant_eV/Å²": 13.0, "own_wavenumber_cm⁻¹": 544, "quartiles_cm⁻¹": [250, 390, 760]}, {"axis": "0.04 0.79 0.62", "force_constant_eV/Å²": 9.68, "own_wavenumber_cm⁻¹": 468, "quartiles_cm⁻¹": [370, 450, 540]}]}], "bonds_by_method_Å": {"C#1–C#2": {"r²SCAN": 1.278, "HSE06": 1.274, "PBEsol": 1.29, "RPBE": 1.291}}, "host_crystal": {"primitive_cell_Å": ["3.0779 0.0000 0.0000", "-1.5390 2.6655 0.0000", "0.0000 0.0000 10.0772"], "supercell_matrices": {"96 sites": [[4, 2, 0], [-2, 2, 0], [1, 2, 1]]}}, "run_times": ["r²SCAN relaxation, force constants and local modes, in VASP, in the small cell (97 atoms): 2,093 s on 16 vCPUs (Intel Xeon).", "HSE06 relaxation and displacements, in VASP, in the small cell (97 atoms): 1,826 s on 32 vCPUs (AMD EPYC).", "PBEsol relaxation and displacements, in VASP, in the small cell (97 atoms): 529 s on 16 vCPUs (AMD EPYC).", "RPBE relaxation and displacements, in VASP, in the small cell (97 atoms): 567 s on 16 vCPUs (AMD EPYC).", "r²SCAN single point at another spin, in VASP, in the small cell (97 atoms): 156 s on 16 vCPUs (AMD EPYC)."]}